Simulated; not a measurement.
{"formula": "CaYBi", "space_group": "I4/mmm", "property": "plasma frequency and Fermi velocity", "method": {"name": "r²SCAN+rVV10", "program": "The DFT code and BoltzTraP2 26.3.1", "known_error": "In our tests on 28 metals, its plasma frequencies missed the measured ones by 13% in the median and were mostly too high, most of all in the magnets Fe and FeSn, at 1.7 and 2.6 times the measured."}, "notes": ["BoltzTraP2 interpolated the bands from 264 irreducible k-points. The sums over the Fermi surface are at 300 K, without spin–orbit coupling. The plasma frequency is Drude's, unscreened. All electrons are taken to have one mean free path λ, which isn't calculated. Correlations that make electrons heavier are left out.", "These are the figures of the magnetic order that is given, and can change much with that order.", "The remaining notes are on the crystal's structure and ground state.", "r²SCAN+rVV10 can give a metal moments that are too large, or that the real one lacks, and can choose the wrong order."], "caution": "The crystal's structure or ground state is in some doubt; see the notes after the results.", "structure": {"cell": {"a": 4.744, "c": 16.9}, "sites": [["Ca", "4e", 0, 0, 0.1729], ["Y", "4c", 0, 0.5, 0], ["Bi", "4e", 0, 0, 0.3646]], "relaxed_in": "r²SCAN+rVV10", "starting_structure": "a guess, made by putting other elements into a structure that a learned potential had relaxed, and scaling its cell"}, "values": {"plasma_frequency_eV": 2.67, "rms_fermi_velocity_1e5_m_per_s": 4.57, "resistivity_times_mean_free_path_1e-16_ohm_m2": 33.1, "lowest_plasma_frequency_eV": 1.05, "highest_plasma_frequency_eV": 3.19, "resistivity_times_mean_free_path_along_best_axis_1e-16_ohm_m2": 23.8, "resistivity_times_mean_free_path_along_worst_axis_1e-16_ohm_m2": 151, "spin_polarisation_of_current_percent": 49}, "ground_state": {"method": "r²SCAN+rVV10", "program": "dft", "energy_above_hull_meV_per_atom": 25, "magnetic_order": "ferromagnetic", "kind_of_order_is_decided_in_this_method": false}, "notes_on_the_results": {"notes": ["The plasma frequency is 3.19 eV in the ab plane and 1.05 along c, with a root mean square of 2.67.", "The resistivity times λ is 23.8 × 10⁻¹⁶ Ω m² in the ab plane and 151 along c, with a harmonic mean of 33.1.", "The mean plasma frequency is 2.31 eV for the majority spin and 1.35 eV for the minority spin, which add in squares. In these sums the two spins have 0.32 and 0.09 states per eV and atom, with root-mean-square velocities of 4.48 and 4.86 × 10⁵ m/s. With one relaxation time, the current's spin polarisation is 49%, in favour of the majority spin.", "The remaining notes are on the crystal's structure and ground state.", "The magnetic order is undecided, since the lowest states are too close to rank with confidence."]}, "run_times": {"this_property": ["r²SCAN+rVV10 single point with band energies, 5 runs (6 atoms, 512 k-points, spin-polarised): from 10 s (bands at 46 k-points) to 31 s (bands at 264 k-points) on 16 vCPUs (AMD EPYC), summing to 93 s.", "BoltzTraP2, band interpolation and Boltzmann transport, 3 runs (6 atoms): from 3 s (8 bands, 108 irreducible k-points) to 4 s (8 bands, 264 irreducible k-points) on 4 vCPUs (Intel Xeon), summing to 11 s.", "Together these used 26 vCPU-minutes."]}}